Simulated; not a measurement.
{"formula": "La3AlSe2", "space_group": "Immm", "property": "Bader charges", "method": {"name": "r²SCAN+rVV10, with Bader's analysis of the density", "program": "our DFT code", "known_error": "In our tests on over 100 crystals, our DFT code's and VASP's mean charges of an element differed by 0.01 e in the median, and by about 0.3 e at most, in perchlorates, where our DFT code's match a calculation with all the electrons."}, "notes": ["A Bader charge is not an oxidation state: in a salt it's usually smaller, and in an alloy it also counts how the atoms share the space.", "Our own script averages the atoms' charges, and gives any maximum of the density on a bond between two like atoms of a non-metal or metalloid to those atoms.", "Electrons between the atoms, as in an electride, count as an atom's unless the density has a maximum there."], "structure": {"cell": {"a": 4.255, "b": 6.185, "c": 13.539}, "sites": [["La", "2a", 0, 0, 0], ["La", "4i", 0, 0, 0.3274], ["Al", "2d", 0.5, 0, 0.5], ["Se", "4j", 0.5, 0, 0.1657]], "relaxed_in": "r²SCAN+rVV10", "starting_structure": "a guess, made by putting other elements into a known structure and scaling its cell"}, "values": {"mean_charges_e": {"La": 1.44, "Al": -1.46, "Se": -1.44}, "mean_basin_volumes_Å3": {"La": 24.9, "Al": 37.2, "Se": 33.2}}, "ground_state": {"method": "r²SCAN+rVV10", "program": "our DFT code", "energy_above_hull_meV_per_atom": 79, "magnetic_order": "none"}, "run_times": {"this_property": ["Our DFT code, r²SCAN+rVV10 single point with Bader charges (6 atoms, 480 k-points): 33 s on 4 vCPUs (AMD EPYC)."]}}